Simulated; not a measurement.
{"material": "amorphous As₃₂S₆₈", "family": "chalcogenide glasses", "design": {"Ge": 0, "As": 32, "Sb": 0, "Si": 0, "Ga": 0, "chalcogens": {"S": 100}}, "nominal_atomic_percent": {"As": 32, "S": 68.0}, "method": "One small cell of this glass, which a learned potential quenched from the melt. r²SCAN-D3 in the DFT code relaxed the atoms without spin, in a cell whose volume the potential had set, and HSE06 was run on the result. A gap lies between a cell's highest filled and lowest empty levels at Γ. The gap without tail states leaves about four orbitals per hundred atoms out of each band. The formation energy is from the elements' crystals, with no correction. The quench is many orders of magnitude faster than any real melt's, and the glass has no hydrogen or pores, so a deposited film may be denser or lighter. This composition may crystallise or unmix when it is really melted. In tests r²SCAN-D3 lowered the potential's resting cells by 20 to 75 meV/atom, so the potential's structures are approximate.", "check_against_measurements": "None of these values has been checked against measurements.", "atoms_in_the_cell": {"As": 26, "S": 55}, "shows_crystalline_order": false, "formation_energy_ev_per_atom": -0.025, "r2scan_gap_ev": 0.55, "r2scan_gap_without_tail_states_ev": 1.983, "hse06_gap_ev": 0.949, "hse06_gap_without_tail_states_ev": 2.645, "relaxation": {"converged": true, "steps": 18, "energy_change_ev": -2.384, "largest_force_left_ev_per_angstrom": 0.063}, "structure_from_the_learned_potential": {"cubic_cell_side_angstrom": 13.04, "positions_angstrom": {"As": [[12.255, 4.851, 2.853], [12.272, 0.817, 9.724], [1.42, 0.18, 7.312], [2.77, 9.427, 7.236], [8.978, 10.283, 7.599], [9.709, 4.943, 2.758], [8.969, 5.759, 0.099], [1.974, 8.405, 10.549], [12.105, 6.692, 5.538], [2.214, 0.396, 11.6], [11.243, 8.21, 2.562], [6.52, 4.213, 6.804], [12.118, 11.176, 12.123], [11.521, 8.533, 10.372], [7.053, 0.974, 3.335], [2.529, 10.375, 3.579], [3.969, 11.467, 9.825], [2.142, 10.181, 0.987], [5.609, 8.681, 1.602], [4.034, 12.913, 1.925], [7.668, 0.397, 8.517], [8.926, 6.938, 6.97], [10.172, 2.611, 12.042], [7.198, 5.409, 9.644], [8.129, 9.37, 12.904], [3.291, 4.678, 2.91]], "S": [[5.565, 5.776, 8.124], [10.517, 4.874, 11.828], [12.549, 6.636, 1.541], [10.451, 1.009, 3.561], [4.343, 8.547, 5.779], [8.521, 7.194, 9.2], [7.382, 4.11, 0.143], [1.436, 0.427, 5.042], [12.336, 8.952, 12.483], [11.033, 7.746, 7.255], [12.984, 12.046, 4.952], [4.865, 5.484, 1.467], [9.187, 11.877, 5.975], [10.445, 2.163, 9.854], [4.016, 11.296, 0.288], [3.626, 8.279, 8.988], [12.817, 1.685, 7.704], [7.891, 2.696, 11.825], [0.338, 8.947, 9.117], [0.7, 11.825, 1.036], [11.043, 2.591, 4.771], [12.445, 3.27, 1.211], [1.703, 11.652, 10.271], [0.814, 2.031, 10.826], [1.183, 6.613, 6.46], [9.605, 7.003, 3.638], [0.235, 5.531, 9.476], [1.728, 6.087, 10.739], [10.685, 10.601, 10.216], [1.136, 4.998, 7.705], [6.2, 6.632, 2.509], [7.878, 8.821, 6.26], [7.483, 11.396, 12.032], [1.123, 2.306, 1.785], [6.181, 8.295, 12.478], [8.181, 3.826, 8.309], [4.51, 11.469, 3.624], [6.088, 0.572, 1.346], [3.292, 8.276, 4.039], [3.899, 11.408, 7.534], [9.119, 12.589, 12.355], [5.172, 2.465, 7.432], [6.275, 0.894, 6.74], [4.275, 2.819, 3.915], [7.547, 9.773, 2.017], [4.08, 0.647, 10.3], [10.395, 11.575, 0.557], [9.511, 3.907, 4.895], [9.0, 1.651, 2.293], [0.017, 11.431, 6.916], [6.279, 3.13, 3.633], [12.571, 8.566, 4.377], [2.613, 3.51, 1.073], [9.573, 0.398, 7.237], [7.137, 11.232, 8.535]]}}, "structure_relaxed_by_dft": {"cubic_cell_side_angstrom": 13.04, "positions_angstrom": {"As": [[12.206, 4.876, 2.714], [12.294, 1.025, 9.674], [1.493, 0.288, 7.271], [3.249, 9.156, 7.482], [9.386, 10.446, 7.268], [9.702, 4.935, 2.735], [8.526, 5.43, 0.316], [2.349, 7.858, 10.674], [12.011, 6.715, 5.524], [2.061, 0.499, 11.818], [11.207, 8.352, 2.581], [6.5, 3.871, 6.676], [12.149, 11.319, 12.488], [11.892, 8.537, 10.71], [7.021, 1.152, 3.041], [2.781, 10.665, 4.182], [3.635, 11.353, 10.236], [1.975, 10.167, 1.757], [5.476, 8.499, 1.5], [3.975, 12.875, 2.034], [7.614, 0.238, 8.51], [8.777, 7.097, 6.72], [9.977, 2.595, 11.734], [6.701, 5.812, 9.18], [8.208, 9.267, 0.063], [3.184, 4.574, 2.784]], "S": [[5.316, 5.664, 7.379], [10.154, 4.933, 12.006], [12.366, 6.758, 1.477], [10.413, 0.841, 3.219], [4.932, 8.907, 5.937], [7.952, 7.667, 8.759], [7.211, 3.553, 0.057], [1.43, 0.55, 4.975], [12.797, 9.176, 12.708], [10.941, 7.24, 7.45], [12.778, 12.338, 4.995], [4.621, 5.529, 1.317], [9.381, 12.174, 5.83], [10.629, 2.593, 9.608], [3.733, 11.097, 0.63], [4.166, 8.121, 9.283], [12.914, 1.832, 7.654], [7.763, 2.749, 11.31], [0.812, 8.755, 9.354], [0.35, 11.666, 1.667], [11.128, 2.425, 4.544], [12.514, 3.476, 0.949], [1.36, 11.772, 10.572], [0.661, 2.145, 11.072], [1.099, 6.656, 6.295], [9.444, 7.043, 3.376], [0.312, 5.325, 9.246], [1.884, 5.573, 10.502], [10.941, 10.464, 10.403], [0.991, 4.894, 7.347], [6.096, 6.437, 2.419], [8.519, 9.099, 5.693], [7.551, 10.994, 11.846], [0.953, 2.309, 1.741], [6.336, 8.133, 12.423], [8.104, 4.281, 8.255], [4.733, 11.776, 3.845], [5.966, 0.562, 1.155], [3.725, 8.577, 4.308], [3.824, 11.301, 7.985], [8.948, 12.439, 12.508], [5.151, 2.361, 7.699], [6.036, 0.685, 6.922], [4.685, 3.486, 4.155], [7.257, 9.735, 2.11], [3.984, 0.538, 10.515], [10.193, 11.481, 0.754], [9.61, 3.665, 4.767], [9.061, 1.719, 2.022], [0.155, 11.492, 6.865], [6.485, 3.394, 3.192], [12.324, 8.727, 4.504], [2.739, 3.106, 1.107], [9.573, 0.528, 7.314], [7.418, 11.07, 8.302]]}}, "run_times": ["a learned potential's quench at 0.5 K/ps in LAMMPS, 4 melts to a run, 4 runs (400 atoms): 6,126 to 6,547 s each on 4 vCPUs (AMD EPYC).", "a learned potential's quench of 6 small cells in LAMMPS (81 atoms): 307 s on 4 vCPUs (AMD EPYC).", "r²SCAN-D3 relaxation, 6 runs (81 to 82 atoms): 85 to 396 s each on 16 vCPUs (AMD EPYC, Intel Xeon).", "r²SCAN-D3 single point, 6 runs (81 to 82 atoms): 8 to 26 s each on 16 vCPUs (AMD EPYC, Intel Xeon).", "HSE06 single point, 6 runs (81 to 82 atoms): 21 to 49 s each on 16 vCPUs (AMD EPYC, Intel Xeon)."]}